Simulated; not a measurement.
{"title": "Ordered monolayers of R–SH (R = 1H,1H,2H,2H-perfluorodecyl) on bare monoclinic HfO₂(-111)", "method": "Plane-wave PAW DFT in VASP 6.6.1, at 0 K with no vibrations. rev-vdW-DF2 relaxed the structures, and r²SCAN+rVV10, optB88-vdW and BEEF-vdW are single points on those. The three vdW-DFs use VASP's recommended PAW datasets at 500 eV, and r²SCAN+rVV10 harder ones at 600 eV. The single points have real-space projectors, a dipole correction and on a metal a finer mesh of k-points than the relaxations. Smearing is Gaussian, of 0.15 eV on a metal and otherwise 0.03, and energies are extrapolated to none. At each density, rigid molecules with extended chains were packed from random starts, the learned potential PET-MAD-S with D3 relaxed and varied the best of those, and DFT relaxed the lowest few. The free molecule is the lowest of up to four conformers, with its chain extended. A second search on the potential began from the lowest arrangements of the heads and their protons that it had found with ethyl tails.", "known_errors": "This kind of calculation missed our marks against measured monolayers, each of which was compared at its measured density, or else at the one with the lowest energy per molecule. For 33 layers the change of work function was off by 0.5 to 0.6 eV (69 to 87%, by the functional), mostly too negative, which is about as poor as guessing one value. Only 8 of those were measured from a clean face, and there rev-vdW-DF2 was off by 0.4 eV (56%). The tilts of 22 were off by 23° (109%), mostly too large. The thicknesses of 13 were off by 18%, and the densities of 18 by 19%, both mostly too small. The energies are unchecked. A second, harder search of 55 random layers found a packing over 0.1 eV lower for 3 of them, by up to 0.3 eV (16%). It moved their changes of work function, which depend strongly on the packing, by about 0.14 eV (12%) on average, and by up to 1.6 eV. Finer k-points moved 16 layers' energies by at most 0.02 eV (0.3% on average). The layer is a perfect crystal with at most three molecules in its cell, on a flat face. So small a cell can space the heads unevenly, which overstates a layer's crowding. A real layer has disordered chains, domains and pinholes, and may rebuild the face, as thiolates do on Cu, Ag and Au by binding adatoms. The search started from the stated form of the head, with acidic protons free to move, so another form may be lower. No barrier to forming the layer, or to its falling apart, was calculated. The energies leave out the entropy that a gas loses on binding, and any solvent, so they don't by themselves say which density forms. ", "face": {"name": "bare monoclinic HfO₂(-111)", "made": "The slab was cut from the bulk crystal, with 3 trilayers, of which the lowest is held. Its back is bare and relaxed. It keeps the lattice constants of r²SCAN+rVV10, and was relaxed again in each layer's own cell."}, "molecule": {"formula": "C₁₀H₅F₁₇S", "smiles": "SCCC(F)(F)C(F)(F)C(F)(F)C(F)(F)C(F)(F)C(F)(F)C(F)(F)C(F)(F)F", "R": "1H,1H,2H,2H-perfluorodecyl"}, "equation": "R–SH → RS* + H*", "notation": "* marks what is on the face, and a negative energy is downhill from the clean face and the gas. The H* is on one of the face's anions. A tilt is from the face's normal, and the thickness runs from the clean face's highest atom to each molecule's highest, both other than H, and is averaged over the cell's molecules. The change of work function is that of the vacuum level over the face, against that under the slab. It leaves out band bending.", "layers": [{"molecules_per_nm²": 3.44, "area_per_molecule_Å²": 29.1, "molecules_in_the_cell": 3, "k_points": "2×3", "energy_of_the_equation_per_molecule_eV": {"rev-vdW-DF2": -1.92, "r²SCAN+rVV10": -2.28, "optB88-vdW": -2.46, "BEEF-vdW": -1.72}, "energy_per_area_in_rev-vdW-DF2_eV_per_nm²": -6.6, "change_of_work_function_eV": {"rev-vdW-DF2": 0.06, "r²SCAN+rVV10": 0.1, "optB88-vdW": 0.08, "BEEF-vdW": 0.15}, "tilt_of_each_tail_degrees": [34, 35, 32], "thickness_Å": 12.8, "gauche_bonds_within_the_cell's_tails": 0, "each_molecule's_bonds_to_the_face_Å": ["S–Hf 2.82", "S–Hf 2.78, S–Hf 2.80", "S–Hf 2.71, S–Hf 2.79"], "packings_relaxed_with_the_potential": 474, "DFT's_other_packings_above_it_eV_per_molecule": [0.02, 0.13], "notes_on_the_results": {"doubts": ["Protons moved as it relaxed. In each cell the molecules have given 2 to the face, where by the equation they give 3. The values are of the relaxed structure."]}}, {"molecules_per_nm²": 2.29, "area_per_molecule_Å²": 43.7, "molecules_in_the_cell": 1, "k_points": "3×3", "energy_of_the_equation_per_molecule_eV": {"rev-vdW-DF2": -2.17, "r²SCAN+rVV10": -2.58, "optB88-vdW": -2.62, "BEEF-vdW": -1.82}, "energy_per_area_in_rev-vdW-DF2_eV_per_nm²": -5.0, "change_of_work_function_eV": {"rev-vdW-DF2": -0.4, "r²SCAN+rVV10": -0.36, "optB88-vdW": -0.39, "BEEF-vdW": -0.32}, "tilt_of_each_tail_degrees": [53], "thickness_Å": 9.9, "gauche_bonds_within_the_cell's_tails": 0, "each_molecule's_bonds_to_the_face_Å": ["S–Hf 2.59, S–Hf 2.89"], "packings_relaxed_with_the_potential": 214, "DFT's_other_packings_above_it_eV_per_molecule": [0.08, 0.18]}], "between_the_densities": {"molecules_per_nm²_with_the_lowest_energy_per_molecule": {"rev-vdW-DF2": 2.29, "r²SCAN+rVV10": 2.29, "optB88-vdW": 2.29, "BEEF-vdW": 2.29}, "one_density_is_within_0.05_eV_of_the_lowest_in_every_method": true, "energy_of_each_added_molecule_eV": {"from 2.29 to 3.44 per nm²": {"rev-vdW-DF2": -1.4, "r²SCAN+rVV10": -1.7, "optB88-vdW": -2.1, "BEEF-vdW": -1.5}}, "note": "An added molecule's energy is a small difference between two layers, which magnifies their errors several times."}, "structure_of_one_layer": {"molecules_per_nm²": 3.44, "cell_Å": [[6.926, 11.033, 0.0], [-5.605, 3.678, 0.0], [0.0, 0.0, 42.0]], "atoms_Å": ["O 2.32 6.85 1.00 held", "O -0.62 7.77 1.45 held", "O -1.22 4.18 1.55 held", "Hf -1.77 9.66 1.90 held", "O 2.56 4.31 1.95 held", "Hf -1.81 6.23 2.16 held", "Hf 0.65 3.77 2.45 held", "O -3.83 5.67 2.14 held", "Hf -5.03 3.99 2.42 held", "O 0.22 5.78 2.94 held", "O 0.09 9.56 3.15 held", "O 2.91 6.74 3.49 held", "O -1.88 6.58 4.13", "O 1.04 3.86 4.50", "O -5.38 3.95 4.74", "Hf -0.11 5.70 5.02", "O -1.39 4.10 5.19", "Hf 0.37 9.62 5.30", "Hf 2.92 7.18 5.48", "O -1.56 9.02 5.57", "Hf -2.85 7.46 5.75", "O -3.85 5.51 6.05", "O 1.62 5.61 6.29", "O -1.13 6.51 6.60", "O 0.43 10.11 7.32", "O 3.27 7.24 7.60", "O -3.21 7.36 7.84", "Hf -4.14 5.42 8.21", "O -5.37 3.81 8.51", "Hf 2.06 5.69 8.44", "Hf -1.08 6.89 8.54", "O 0.15 5.13 8.99", "Hf -0.64 10.86 8.91", "O -1.51 8.82 8.95", "O -2.34 5.42 9.29", "O 0.36 2.54 9.90", "O -3.95 3.17 1.00 held", "O 5.65 11.45 1.45 held", "O -0.56 11.53 1.55 held", "Hf -2.43 2.31 1.90 held", "O 3.22 11.66 1.95 held", "Hf 4.45 9.91 2.16 held", "Hf 1.31 11.13 2.45 held", "O 2.43 9.34 2.14 held", "Hf 1.24 7.67 2.42 held", "O 0.88 13.13 2.94 held", "O -0.57 2.21 3.15 held", "O -3.36 3.06 3.49 held", "O 4.39 10.26 4.13", "O 1.70 11.22 4.51", "O 0.89 7.63 4.74", "Hf 0.54 13.06 5.05", "O 4.87 7.78 5.19", "Hf -0.30 2.26 5.31", "Hf -3.34 3.51 5.48", "O -2.22 1.68 5.58", "Hf 3.44 11.14 5.77", "O 2.43 9.18 6.05", "O 2.29 12.98 6.31", "O 5.15 10.21 6.63", "O -0.23 2.75 7.35", "O -3.00 3.63 7.62", "O 3.05 11.03 7.87", "Hf 2.13 9.09 8.18", "O 0.90 7.48 8.40", "Hf 2.69 13.05 8.45", "Hf 5.17 10.57 8.63", "O 0.79 12.44 8.92", "Hf -1.32 3.54 8.93", "O -2.19 1.54 8.89", "O 3.91 9.02 9.22", "O 1.03 9.88 9.88", "S -1.62 -0.37 11.45", "C -3.36 -0.66 11.91", "C -3.56 -0.52 13.42", "C -5.02 -0.67 13.81", "F -5.56 -1.84 13.31", "F -5.78 0.37 13.28", "C -5.18 -0.67 15.36", "F -4.60 0.48 15.82", "F -4.47 -1.74 15.83", "C -6.63 -0.77 15.95", "F -7.40 0.23 15.43", "F -7.17 -1.97 15.57", "C -6.67 -0.67 17.53", "F -6.14 0.53 17.89", "F -5.89 -1.67 18.03", "C -8.10 -0.78 18.17", "F -8.87 0.24 17.70", "F -8.66 -1.97 17.81", "C -8.09 -0.70 19.74", "F -7.34 -1.73 20.23", "F -7.51 0.48 20.12", "C -9.50 -0.77 20.41", "F -10.11 -1.95 20.07", "F -10.27 0.26 19.97", "C -9.49 -0.69 21.98", "F -8.98 0.49 22.39", "F -10.76 -0.80 22.42", "F -8.76 -1.69 22.52", "H -3.58 -1.68 11.58", "H -3.99 0.05 11.35", "H -3.22 0.47 13.77", "H -2.98 -1.28 13.95", "S 2.93 6.86 10.80", "C 3.15 5.26 11.69", "C 2.89 5.39 13.19", "C 1.42 5.38 13.56", "F 0.81 4.22 13.10", "F 0.71 6.43 13.00", "C 1.25 5.45 15.11", "F 1.83 6.63 15.51", "F 1.96 4.42 15.65", "C -0.20 5.40 15.70", "F -0.94 6.41 15.15", "F -0.76 4.21 15.34", "C -0.24 5.55 17.27", "F 0.25 6.78 17.60", "F 0.56 4.59 17.82", "C -1.67 5.40 17.90", "F -2.48 6.36 17.37", "F -2.17 4.17 17.57", "C -1.71 5.54 19.47", "F -0.90 4.58 20.02", "F -1.22 6.77 19.82", "C -3.14 5.39 20.09", "F -3.63 4.16 19.79", "F -3.96 6.34 19.56", "C -3.21 5.55 21.65", "F -2.89 6.81 22.02", "F -4.49 5.31 22.03", "F -2.39 4.69 22.28", "H 4.19 4.93 11.55", "H 2.51 4.48 11.26", "H 3.34 6.31 13.58", "H 3.35 4.54 13.72", "S -3.11 2.87 10.86", "C -3.78 4.16 11.98", "C -4.14 3.53 13.32", "C -4.80 4.51 14.28", "F -5.80 5.23 13.66", "F -3.88 5.42 14.75", "C -5.44 3.78 15.51", "F -4.42 3.17 16.19", "F -6.28 2.81 15.02", "C -6.27 4.64 16.52", "F -5.46 5.61 17.02", "F -7.31 5.22 15.85", "C -6.88 3.82 17.73", "F -5.86 3.20 18.39", "F -7.72 2.88 17.21", "C -7.69 4.67 18.77", "F -6.86 5.62 19.29", "F -8.73 5.28 18.12", "C -8.28 3.84 19.97", "F -9.09 2.86 19.47", "F -7.25 3.27 20.66", "C -9.14 4.68 20.99", "F -10.20 5.23 20.34", "F -8.36 5.66 21.51", "C -9.73 3.87 22.19", "F -8.75 3.32 22.94", "F -10.44 4.72 22.96", "F -10.56 2.89 21.76", "H -4.66 4.61 11.50", "H -3.01 4.95 12.09", "H -3.24 3.13 13.82", "H -4.84 2.69 13.15", "H 0.80 3.01 10.63", "H -1.68 0.99 11.57", "H 0.95 9.24 10.62"]}, "run_times": ["rev-vdW-DF2 relaxation of a molecule in VASP, with the learned potential PET-MAD-S choosing the steps, 2 runs (33 atoms): 560 to 885 s each on 32 vCPUs (AMD EPYC).", "single points of a molecule in VASP, in rev-vdW-DF2, optB88-vdW, BEEF-vdW (33 atoms): 979 s on 32 vCPUs (AMD EPYC).", "single points of a molecule in VASP, in r²SCAN+rVV10 (33 atoms): 434 s on 32 vCPUs (AMD EPYC).", "search over packings with the learned potential PET-MAD-S and D3, 6 runs (99 to 171 atoms): 971 to 2,607 s each on 32 vCPUs (AMD EPYC).", "rev-vdW-DF2 relaxation in VASP, with the learned potential PET-MAD-S choosing the steps, 10 runs (69 to 171 atoms): 383 to 18,404 s each on 32 vCPUs (AMD EPYC).", "single points in VASP, in rev-vdW-DF2, optB88-vdW, BEEF-vdW, 3 runs (69 to 171 atoms): 666 to 3,439 s each on 32 vCPUs (AMD EPYC, Intel Xeon).", "single points in VASP, in r²SCAN+rVV10, 4 runs (36 to 171 atoms): 738 to 4,389 s each on 32 vCPUs (AMD EPYC).", "single points in VASP, in rev-vdW-DF2, with spin, 2 runs (69 to 171 atoms): 566 to 1,316 s each on 32 vCPUs (AMD EPYC, Intel Xeon).", "search over packings with the learned potential PET-MAD-S and D3, 6 runs (45 to 69 atoms): 170 to 571 s each on 16 vCPUs (AMD EPYC).", "rev-vdW-DF2 relaxation in VASP, with the learned potential PET-MAD-S choosing the steps, 2 runs (36 atoms): 714 to 1,187 s each on 16 vCPUs (AMD EPYC, Intel Xeon).", "single points in VASP, in rev-vdW-DF2, optB88-vdW, BEEF-vdW (36 atoms): 1,134 s on 16 vCPUs (AMD EPYC)."]}